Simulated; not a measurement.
{"formula": "Ca3Lu4O9", "space_group": "R3", "property": "surface energy and band edges", "of": {"face": "(1 0 -1 7)", "terminations": ["O, with O at 0.22 Å and O at 0.59 Å beneath it as cut", "2 O, with O at 0.25 Å beneath it as cut"]}, "method": {"name": "r²SCAN on a slab", "program": "dft"}, "notes": ["The cut breaks 11.2 Lu–O (2.17 to 2.42 Å) and 8.7 Ca–O (2.30 to 2.71 Å) bonds per nm², for the two new faces together.", "The slab's two sides differ, so its energy and stress are their means, and any pair of numbers is in the order of the terminations.", "The slab is bare and stoichiometric. A learned potential (PET-OMat) chose its cut.", "The remaining notes are on the crystal's structure and ground state.", "The gap in r²SCAN is typically 20 to 30% too narrow, by our tests."], "caution": "Some of these results are doubtful; see the notes after them.", "structure": {"cell": {"a": 5.705, "c": 24.493}, "sites": [["Ca", "3a", 0, 0, 0], ["Ca", "3a", 0, 0, 0.1749], ["Ca", "3a", 0, 0, 0.5614], ["Lu", "3a", 0, 0, 0.3054], ["Lu", "3a", 0, 0, 0.4308], ["Lu", "3a", 0, 0, 0.7431], ["Lu", "3a", 0, 0, 0.8702], ["O", "9b", 0.0246, 0.7167, 0.3701], ["O", "9b", 0.0585, 0.3444, 0.4793], ["O", "9b", 0.0575, 0.7159, 0.919]], "relaxed_in": "r²SCAN", "starting_structure": "a guess, made by putting other elements into another crystal's structure, and relaxing or resizing it with learned potentials", "slab": {"atoms": 96, "thickness_A": 17.1, "surface_cell": {"a": 5.71, "b": 14.41, "gamma": 101.4}}}, "values": {"mean_surface_energy_J_per_m2": null, "ionisation_energy_eV": null, "electron_affinity_eV": null}, "ground_state": {"method": "r²SCAN", "program": "dft", "energy_above_hull_meV_per_atom": 96, "magnetic_order": "none"}, "notes_on_the_results": {"notes": ["As cut, the slab has an electric field inside, from a polar cut or from charge that passes between its sides, and it wasn't relaxed. Another termination of this face needn't have one. Such a field tilts a slab's levels, and makes its energy depend on its thickness. So its figures are unreliable, and none is given as a value."], "on_the_method": {"known_error": "None applies, since it gives no value."}}, "run_times": {"this_property": ["The learned potential PET-OMat, first guess at the structure, which DFT may not use (16 atoms): 6 s on 4 vCPUs (AMD EPYC).", "The learned potential PET-OMat, screening and relaxations of candidate slabs, 6 runs (at most 128 atoms): from 92 s (1 face) to 7.6 min (15 faces) on 16 vCPUs, summing to 22 min.", "r²SCAN single point, 26 runs: from 26 s (32 atoms, 36 k-points) to 15 min (80 atoms, 70 k-points, cell with vacuum) on 16 vCPUs, summing to 2.3 h.", "r²SCAN single point, 6 runs (16 atoms): from 31 s (48 k-points) to 62 s (72 k-points) on 4 vCPUs (Intel Xeon), summing to 4.3 min.", "r²SCAN single point (192 atoms, 20 k-points, cell with vacuum): 37 min on 32 vCPUs (Intel Xeon).", "r²SCAN single point with band energies, 2 runs (16 atoms, bands at 1 k-point): 12 s (32 k-points) and 16 s (25 k-points) on 4 vCPUs (Intel Xeon).", "HSE06 single point with band energies (16 atoms, 25 k-points, bands at 1 k-point): 28 s on 16 vCPUs (Intel Xeon).", "Together these used 62 vCPU-hours.", "These runs were for 10 cuts of its faces together."]}}